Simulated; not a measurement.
{"formula": "BeIn2Br4", "space_group": "P2_1/m", "property": "band gap", "method": {"name": "HSE06, without phonons or spin–orbit coupling, but for the values that name the coupling", "program": "dft", "known_error": "In our tests on 31 oxides and halides of Zn, Cd, Ga, In, Ge, Sn or Sb, HSE06's gap was nearly always narrower than the measured one, by 0.55 eV on average."}, "notes": ["HSE06's band edges were sought on its k-mesh, at points where the ground state's bands lie at or near their edges, and where its own levels pointed to a narrower gap. So a place that symmetry doesn't fix is usually taken from those bands, and is only rough.", "Coordinates of k are in the reciprocal axes of the conventional cell."], "structure": {"cell": {"a": 6.686, "b": 7.037, "c": 9.366, "beta": 110.11}, "sites": [["Be", "2e", 0.1835, 0.25, 0.2757], ["In", "2e", 0.6989, 0.25, 0.9115], ["In", "2e", 0.7932, 0.25, 0.4662], ["Br", "2e", 0.3447, 0.25, 0.5245], ["Br", "2e", 0.4126, 0.25, 0.1571], ["Br", "4f", 0.0251, 0.5024, 0.7921]], "relaxed_in": "r²SCAN+rVV10", "starting_structure": "a guess, made by putting other elements into another crystal's structure, and relaxing or resizing it with learned potentials"}, "values": {"band_gap_eV": 3.21, "gap_type": "indirect", "valence_top_at": "zone-boundary point k = (0.5, 0, 0)", "conduction_bottom_at": "near k = (0.5, 0.37, 0)", "least_direct_gap_eV": 3.28, "least_direct_gap_at": "near k = (0.5, 0.31, 0)", "band_gap_with_spin_orbit_eV": 3.17}, "ground_state": {"method": "r²SCAN+rVV10", "program": "dft", "energy_above_hull_meV_per_atom": 0, "band_gap_eV": 2.78, "magnetic_order": "none"}, "notes_on_the_results": {"notes": ["The gap with spin–orbit coupling is HSE06's, less the 0.04 eV that the coupling takes from the gap in r²SCAN on this structure.", "The remaining notes are on the crystal's structure and ground state.", "The crystal's relaxation began in space group P2_1 with 14 atoms in the primitive cell, and ended within 0.03 Å of the higher symmetry of space group P2_1/m."]}, "run_times": {"this_property": ["HSE06 single point with band energies (14 atoms, 24 k-points, bands at 6 k-points): 27 s on 16 vCPUs (Intel Xeon).", "r²SCAN single point, 2 runs (14 atoms): 20 s (24 k-points) and 58 s (96 k-points) on 4 vCPUs (Intel Xeon).", "r²SCAN single point with band energies, 2 runs (14 atoms, 24 k-points): 9 s (bands at 41 k-points) and 20 s (bands at 86 k-points) on 16 vCPUs.", "r²SCAN+SOC single point with band energies (14 atoms, 24 k-points, with a search for the band edges over many further k-points): 42 s on 16 vCPUs (Intel Xeon).", "Together these used 31 vCPU-minutes.", "Of these, the runs added for a study of the band edges with spin–orbit coupling (methods run: r²SCAN, r²SCAN+SOC) used 24 vCPU-minutes.", "A calculation may also rest on runs that weren't added for it."]}}